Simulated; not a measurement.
{"series": "Pairs of a vacancy of O with a defect on a site of O in zircon-type HfSiO4, at the charge +2", "what_changes": "the partner", "about": "These values are gathered from the members' own records, and the series may have further members that aren't given here. A pair of members is compared in the methods that have both. The methods disagree on it if two put it in opposite orders, each by more than any stated margin, and it's otherwise too close to tell if one is within that margin. Signs are counted likewise. A percentage is null where the mean size is within the margin. Agreement between methods doesn't show that they're right.", "quantities": [{"quantity": "the relaxation volume with the Fermi level tied to the conduction band's edge, in Å³", "methods_and_checks": ["Plane-wave PAW DFT, from supercells' stresses, with each method on its own lattice. Against measurements, and as a share of their mean size, HSE06 missed the volumes of 12 dopants in Si, Ge, GaAs and diamond by 20% on average, the pressure shifts of 16 levels in Si, Ge, GaAs and InP by 19%, and the traceless dipoles of 6 defects in Si and diamond by 26%, with every clear sign right. Most of those levels' shifts are largely the band's own. No other host was checked, and so no oxide or nitride."], "members": [{"member": "N on a site of O", "HSE06": 12.5, "DD-r²SCAN": 12.3, "r²SCAN": 12.1}, {"member": "a vacancy of O", "HSE06": 8.0, "DD-r²SCAN": 7.9, "r²SCAN": 7.8}], "agreement": {"margin": 0.7, "all methods": {"on_each_member's_sign": {"agree": 2, "disagree": 0}, "on_each_pair's_order": {"agree": 1, "disagree": 0}}, "DD-r²SCAN against HSE06": {"on_each_member's_sign": {"agree": 2, "disagree": 0}, "on_each_pair's_order": {"agree": 1, "disagree": 0}, "mean_difference": -0.15, "mean_absolute_difference_as_percent_of_the_mean_size": 1.5, "mean_absolute_difference_in_changes_between_members_as_percent_of_their_mean_size": 2.2}, "r²SCAN against HSE06": {"on_each_member's_sign": {"agree": 2, "disagree": 0}, "on_each_pair's_order": {"agree": 1, "disagree": 0}, "mean_difference": -0.3, "mean_absolute_difference_as_percent_of_the_mean_size": 2.9, "mean_absolute_difference_in_changes_between_members_as_percent_of_their_mean_size": 4.4}}}]}